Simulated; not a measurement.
{"series": "Adsorption of compounds of W on Si(111), with one H on each top Si atom", "what_changes": "the ligands", "about": "These values are gathered from the members' own records, and the series may have further members that aren't given here. A pair of members is compared in the methods that have both. The methods disagree on it if two put it in opposite orders, each by more than any stated margin, and it's otherwise too close to tell if one is within that margin. Signs are counted likewise. A percentage is null where the mean size is within the margin. Agreement between methods doesn't show that they're right.", "quantities": [{"quantity": "adsorption energy, in eV", "methods_and_checks": ["Plane-wave PAW DFT, with one adsorbate in a periodic slab's cell. A learned potential proposed the poses, r²SCAN+rVV10 relaxed the best, and the other functionals took its lowest structure, which they relaxed again on metals and left as it was elsewhere, so another form may be lower in them. Each value is for the lowest structure found in which the adsorbate stays whole, counted from the clean slab and the free adsorbate, and is negative for binding. A member that reacted in every start, or in effect in its lowest structure, is missing. Reactions weren't searched for and no barrier was calculated, so a member with no remark on a lower product may be only metastable too. Members can also differ in their cell, as each one's coverage shows, and unlike surfaces in their slab's thickness and in how fully they're ended."], "members": [{"member": "WOCl4", "note": "0.9 per nm²; no bond to the surface; its class is unchecked against measurements; its own record has a doubt", "r²SCAN+rVV10": -0.44, "rev-vdW-DF2": -0.47, "RPBE-D3": -0.52, "HSE06-D3": -0.69}, {"member": "WCl5", "note": "0.9 per nm²; W bonded to the surface's H at 2.15 Å; its class is unchecked against measurements", "r²SCAN+rVV10": -0.39, "rev-vdW-DF2": -0.41, "RPBE-D3": -0.47, "HSE06-D3": -0.69, "ωB97M-V": -0.45}, {"member": "WCl6", "note": "0.9 per nm²; no bond to the surface; its class is unchecked against measurements; its own record has a doubt", "r²SCAN+rVV10": -0.45, "rev-vdW-DF2": -0.47, "RPBE-D3": -0.52, "HSE06-D3": -0.6}, {"member": "W(CO)6", "note": "0.9 per nm²; no bond to the surface; its class is unchecked against measurements", "r²SCAN+rVV10": -0.29, "rev-vdW-DF2": -0.28, "RPBE-D3": -0.33, "HSE06-D3": -0.43, "ωB97M-V": -0.35}, {"member": "W(NtBu)2(NMe2)2", "note": "0.7 per nm²; no bond to the surface; its class is unchecked against measurements", "r²SCAN+rVV10": -0.57, "rev-vdW-DF2": -0.57, "RPBE-D3": -0.59, "HSE06-D3": -0.76, "ωB97M-V": -0.73}], "agreement": {"margin": 0.05, "all methods": {"on_each_member's_sign": {"agree": 5, "disagree": 0}, "on_each_pair's_order": {"agree": 7, "disagree": 1, "too_close_to_tell": 2}}, "rev-vdW-DF2 against r²SCAN+rVV10": {"on_each_member's_sign": {"agree": 5, "disagree": 0}, "on_each_pair's_order": {"agree": 8, "disagree": 0, "too_close_to_tell": 2}, "mean_difference": -0.012, "mean_absolute_difference_as_percent_of_the_mean_size": 3.7, "mean_absolute_difference_in_changes_between_members_as_percent_of_their_mean_size": 16.1}, "RPBE-D3 against r²SCAN+rVV10": {"on_each_member's_sign": {"agree": 5, "disagree": 0}, "on_each_pair's_order": {"agree": 7, "disagree": 0, "too_close_to_tell": 3}, "mean_difference": -0.058, "mean_absolute_difference_as_percent_of_the_mean_size": 13.6, "mean_absolute_difference_in_changes_between_members_as_percent_of_their_mean_size": 25.8}, "HSE06-D3 against r²SCAN+rVV10": {"on_each_member's_sign": {"agree": 5, "disagree": 0}, "on_each_pair's_order": {"agree": 7, "disagree": 1, "too_close_to_tell": 2}, "mean_difference": -0.206, "mean_absolute_difference_as_percent_of_the_mean_size": 48.1, "mean_absolute_difference_in_changes_between_members_as_percent_of_their_mean_size": 67.7}, "ωB97M-V against r²SCAN+rVV10": {"on_each_member's_sign": {"agree": 3, "disagree": 0}, "on_each_pair's_order": {"agree": 3, "disagree": 0}, "mean_difference": -0.0933, "mean_absolute_difference_as_percent_of_the_mean_size": 22.4, "mean_absolute_difference_in_changes_between_members_as_percent_of_their_mean_size": 35.7}}}]}